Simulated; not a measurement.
{"capacitor": "A film of wurtzite Al₀.₆₇Sc₀.₃₃N (0001), 8 cation planes thick, at the polar bulk's lattice, between Ta-ended TaN(111) electrodes, polarised upwards, with one N moved from the film's outermost layer into the electrode at the top face", "model": "It's a periodic stack at 0 K, which starts as one domain with abrupt, coherent interfaces, though the search may move their outermost anions. One slab of the electrode joins the film's top to the next image's bottom, which shorts the capacitor. The cell's area is 55.3 Å², each plane has 6 of the film's cations, and the electrodes are strained onto it. The alloy is one ordered arrangement, with the same composition in every layer, and its rarer cations in zigzag chains of neighbours across the film, so its gap can differ from a random alloy's. Unless a change is named, the film starts stoichiometric, in whole bilayers. Polarisation is counted from the flat, layered form's, so it points to the metal-polar face.", "method": "Plane-wave PAW DFT in VASP 6.6.1 at 520 eV, with 3 irreducible k-points, Gaussian smearing of 0.15 eV and no spin. For each face the learned potential PET-MAD proposed structures, from a basin-hopping search of the registry and the outermost atoms' places, at one orientation of the electrode. Where it found several low ones, they were ranked by three DFT steps each, in a film of 6 cation planes whose middle was held as in the bulk. The whole stack's atoms and its third cell vector were then relaxed in r²SCAN+rVV10, with PET-MAD proposing the steps. Every other method is a single point on that structure. In that relaxed stack PET-MAD tried 6 anions to take and 24 places for the atom. After three DFT steps its best starts had 0.11 eV, 0.33 eV and 0.00 eV over the one that was relaxed in r²SCAN+rVV10, as a neutral cell. The defect repeats every 55 Å² (1.8×10¹⁴ cm⁻²), with its nearest image 5.6 Å away. A defect can trade electrons with the electrodes, and a charged one is then a sheet of charge, which can cost more than a dilute one would. No atom enters or leaves the cell. Where atoms took each other's sites, the defect is given where it ended. The emptied site is carried with the cation planes beside it. The bands' shifts are those of the electrostatic potential at the cations. A barrier is the distance from the Fermi level to the film's band edge, extrapolated to its outermost cations along the straight line of the electrostatic potential at its middle's atoms, whose slope is the field. In a polar (001) fluorite that line is fitted with a tail from each face, which falls to 31% a plane, so its field is the one that the middle would have without the faces' distortions. r²SCAN+rVV10's edges are those of a crystal that repeats the film's middle, on a Γ-centred mesh and without spin–orbit coupling. A layer's offset is null where it lacks a fifth or more of the bulk's anions.", "known_errors": "These energies have no measured values to be checked against. Faces of nearly the same energy can have very different barriers, and the search can miss a lower one. Between HfO₂, Hf₀.₅Zr₀.₅O₂ and ZrO₂ on one electrode, beyond the usual shift between those films, 30% of the barriers differed by over 0.25 eV (14% of their mean), and the worst by 2.5 eV, which can reverse the change on switching. So such a difference may come from the face that was found, and not from the film or electrode.", "numerical_checks": "The relaxation took 14 DFT points, and left a largest force of 0.026 eV/Å. A single point with spin ended with no moment over 0.05 µB.", "doubts": ["The electrode is strained by up to 5.4%.", "Some of these results are doubtful; see the notes after them."], "the_film's_bulk": {"lattice": "stress-free", "atoms_in_its_cell": 12, "that_cell's_r²SCAN+rVV10_edges_A": [5.636, 5.657, 4.96], "angles_deg": [90.0, 90.0, 119.9], "gaps_eV": {"r²SCAN+rVV10": 3.28, "PBEsol": 2.8, "LDA": 2.75, "RPBE": 2.94, "TASK": 3.93, "HSE06": 4.2}, "the_polar_phase's_r²SCAN+rVV10_polarisation_across_the_film_uC_per_cm2": 106.3, "its_PBEsol_optical_permittivity": 5.7}, "the_electrodes": {"crystal": "rock-salt TaN", "face": "Ta-ended TaN(111)", "r²SCAN+rVV10_bulk_a_b_c_A": [4.387, 4.387, 4.387], "principal_strains_to_fit_the_film_percent": [5.4, 4.9], "atomic_planes": 7, "atoms_in_its_first_plane": {"Ta": 6}}, "energy_to_make_it_eV": {"r²SCAN+rVV10": 1.93, "PBEsol": 1.63, "LDA": 1.54, "RPBE": 1.99, "the_methods_agree_in_sign": "yes", "PBEsol_on_a_finer_k-mesh": 1.62}, "without_the_defect": {"outcome": "It stays polar, with 97% of the bulk's polarisation across its middle.", "r²SCAN+rVV10_barriers_at_the_bottom_and_top_eV": {"for_electrons": [0.95, 0.45], "for_holes": [2.19, 2.69]}, "r²SCAN+rVV10_upward_field_MV_per_cm": -2.9}, "r²SCAN+rVV10_surroundings": {"the_emptied_site": {"height_above_the_bottom_cation_plane_A": 16.67, "its_nearest_atoms_before_A": "Al 1.86; Al 1.86; Al 1.86; Sc 2.07; N 2.93; N 2.98; N 2.99", "and_after_A": "Al 1.76; Al 1.82; Al 1.84; Sc 2.06; N 2.88; Ta 2.94; N 2.94; N 2.96"}, "the_moved_or_added_atom": {"height_above_the_bottom_cation_plane_A": 21.81, "its_nearest_atoms_A": "Ta 2.00; Ta 2.00; Ta 2.14; Ta 2.16; Ta 2.28; N 2.57; N 2.64; N 2.67", "Bader_charge_e": -1.62, "depth_past_the_electrode's_first_plane_of_metal_A": 2.22}, "electrons_that_the_electrode's_own_atoms_gain_at_the_bottom_and_top_by_Bader": [-0.47, 0.13], "cation_planes_from_the_bottom": {"height_A": [0.0, 2.5, 4.97, 7.44, 9.91, 12.39, 14.87, 17.32], "cations'_offset_above_their_layer's_anions_A": [0.47, 0.49, 0.49, 0.49, 0.49, 0.49, 0.49, 0.47], "that_offset_in_the_bulk_A": [0.5, 0.5, 0.5, 0.5, 0.5, 0.5, 0.5, 0.5], "states_at_the_Fermi_level_per_eV_and_cation": [0.033, 0.0026, 0.00043, 0.00011, 0.00037, 0.0037, 0.017, 0.066], "cations'_mean_Bader_charge_e": [2.21, 2.23, 2.23, 2.23, 2.23, 2.23, 2.09, 1.66], "that_offset_without_the_defect_A": [0.45, 0.49, 0.48, 0.48, 0.48, 0.49, 0.49, 0.47], "the_defect's_shift_of_the_bands_against_the_Fermi_level_eV": [-0.06, -0.03, -0.02, 0.01, 0.01, 0.04, 0.1, -0.08]}}, "r²SCAN+rVV10_structure": {"formula": "Sc16N66Al32Ta24", "cell_A": [[5.636, 0.0, 0.0], [0.0, 9.81, 0.0], [1.342, -1.577, 29.321]], "only_these_atoms_are_printed": "those within 4.5 Å of the defect", "the_emptied_site_x_y_z_A": [3.07, 1.87, 16.67], "atoms_x_y_z_A": "N 1.85 3.13 14.30; N 4.70 1.79 14.30; N 4.92 4.89 14.52; N 2.10 0.00 14.58; Sc 2.83 4.89 14.83; Sc 5.61 9.79 14.84; Al 2.92 1.71 14.87; Al 0.09 3.22 14.94; Al 2.91 8.11 14.94; N 0.15 3.07 16.84; N 3.00 8.03 16.86; N 5.55 9.79 16.98; N 2.72 4.87 16.99; Sc 2.07 0.11 17.10; Sc 4.86 5.00 17.27; Al 4.66 1.63 17.38; Al 4.83 8.06 17.39; Al 1.97 3.15 17.42; N 4.09 6.47 18.83; Ta 2.76 4.89 19.47; Ta 0.19 9.79 19.50; Ta 2.98 8.16 19.52; Ta 0.03 3.00 19.57; Ta 2.94 1.59 19.60; Ta 0.17 6.58 19.87; N 3.71 3.23 20.68; N 3.81 0.01 20.68; N 1.29 8.32 20.85; N 1.32 5.18 21.05; Ta 4.89 4.55 21.76; Ta 1.86 3.29 21.78; N 4.60 6.53 21.81; Ta 4.98 8.50 21.85; Ta 2.47 6.67 21.94; Ta 2.22 0.02 22.21; N 3.12 4.75 23.15; N 0.31 0.13 23.18; N 0.28 3.14 23.19; N 3.27 8.29 23.25; N 0.93 6.78 23.44; Ta 4.45 6.55 23.96; Ta 4.10 3.21 24.37; Ta 4.03 0.09 24.50; Ta 1.50 5.19 24.67; Ta 1.58 8.23 24.81; N 5.14 4.94 25.34; N 2.88 6.57 25.41; N 5.15 8.16 25.41"}, "notes_on_the_results": {"doubts": ["In the capacitor that it's compared with, the bottom electrode's plane 2, counted from the film, rearranged, with atoms 0.8 Å (rms) from its crystal's sites.", "In the capacitor that it's compared with, in PBEsol and LDA a band edge at a face is within 0.3 eV of the Fermi level or past it, which may pin those methods there.", "Atoms near the defect ended up to 2.0 Å from their sites, so the energy includes their moving, and it may be spread over several sites."]}, "run_times": ["r²SCAN+rVV10 relaxation of the film's bulk crystal in VASP (12 atoms): 1,844 s on 32 vCPUs (AMD EPYC).", "r²SCAN+rVV10, PBEsol, LDA, RPBE, TASK band edges of the film's bulk crystal in VASP (12 atoms): 82 s on 32 vCPUs (Intel Xeon).", "HSE06 band edges of the film's bulk crystal in VASP (12 atoms): 927 s on 32 vCPUs (AMD EPYC).", "r²SCAN+rVV10 Berry phases and PBEsol optical permittivity of the film's bulk crystal in VASP (12 atoms): 672 s on 32 vCPUs (AMD EPYC).", "r²SCAN+rVV10 relaxation of an electrode's bulk crystal in VASP (8 atoms): 528 s on 16 vCPUs (AMD EPYC).", "search for an interface's structure with the learned potential PET-MAD, 2 runs (90 atoms): 377 to 562 s each on 32 vCPUs (AMD EPYC).", "first relaxation of a capacitor with the learned potential PET-MAD, 3 runs (114 to 138 atoms): 15 to 16 s each on 8 vCPUs (Intel Xeon).", "r²SCAN+rVV10 relaxation of a capacitor in VASP, with steps from PET-MAD, 8 runs (114 to 138 atoms): 1,174 to 4,366 s each on 32 vCPUs (AMD EPYC).", "search for a defect's site with the learned potential PET-MAD (138 atoms): 254 s on 32 vCPUs (Intel Xeon).", "r²SCAN+rVV10 single point of a capacitor in VASP, with Bader charges by critic2, 2 runs (138 atoms): 606 to 663 s each on 32 vCPUs (AMD EPYC).", "PBEsol, LDA, RPBE single points of a capacitor in VASP, 2 runs (138 atoms): 1,006 to 1,111 s each on 32 vCPUs (AMD EPYC).", "PBEsol single point of a capacitor in VASP, 2 runs (138 atoms): 1,117 to 1,137 s each on 32 vCPUs (AMD EPYC, Intel Xeon).", "r²SCAN+rVV10 single point of a capacitor with spin in VASP, 2 runs (138 atoms): 1,520 to 2,092 s each on 32 vCPUs (AMD EPYC).", "TASK single point of a capacitor in VASP (138 atoms): 931 s on 32 vCPUs (AMD EPYC).", "r²SCAN+rVV10 band edges and Berry phase of a crystal that repeats the film's middle in VASP (12 atoms): 222 s on 32 vCPUs (AMD EPYC)."]}